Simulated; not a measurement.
{"formula": "CaV2O2F8", "space_group": "C2/m", "property": "Bader charges", "method": {"name": "r²SCAN+rVV10, with Bader's analysis of the density", "program": "our DFT code", "known_error": "In our tests on over 100 crystals, our DFT code's and VASP's mean charges of an element differed by 0.01 e in the median, and by about 0.3 e at most, in perchlorates, where our DFT code's match a calculation with all the electrons."}, "notes": ["Sites are numbered by element in the order of the structure's list, and are given only where an element's atoms differ by 0.05 e or more.", "A Bader charge is not an oxidation state: in a salt it's usually smaller, and in an alloy it also counts how the atoms share the space.", "Our own script averages the atoms' charges, and gives any maximum of the density on a bond between two like atoms of a non-metal or metalloid to those atoms.", "The remaining notes are on the crystal's structure and ground state.", "In our tests on thirteen oxides of pentavalent V, the gap in r²SCAN was from 13% narrower than the measured one to 30% wider, and more often wider."], "structure": {"cell": {"a": 7.203, "b": 7.286, "c": 7.346, "beta": 114.72}, "sites": [["Ca", "2a", 0, 0, 0], ["V", "4i", 0.3471, 0, 0.7496], ["O", "4i", 0.3286, 0, 0.5317], ["F", "4i", 0.0877, 0, 0.7233], ["F", "4i", 0.3722, 0, 0.0897], ["F", "8j", 0.1428, 0.2565, 0.1939]], "relaxed_in": "r²SCAN+rVV10", "starting_structure": "a guess, made by putting other elements into another crystal's structure, and relaxing or resizing it with learned potentials"}, "values": {"mean_charges_e": {"Ca": 1.74, "V": 2.44, "O": -0.61, "F": -0.67}, "charges_of_unlike_sites_e": {"F1": -0.64, "F2": -0.71, "F3": -0.67}, "mean_basin_volumes_Å3": {"Ca": 11.7, "V": 6.4, "O": 17.3, "F": 14.0}}, "ground_state": {"method": "r²SCAN+rVV10", "program": "our DFT code", "energy_above_hull_meV_per_atom": 0, "magnetic_order": "none"}, "notes_on_the_results": {"notes": ["The basins leave out 2% of the cell, where the density is under 0.001 electrons per bohr³."]}, "run_times": {"this_property": ["Our DFT code, r²SCAN+rVV10 single point with Bader charges (13 atoms, 243 k-points): 10 s on 16 vCPUs (AMD EPYC)."]}}